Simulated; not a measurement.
{"subject": "a clean grain boundary", "material": "WSi2 (C11b)", "boundary": "(305)[010] symmetric tilt boundary", "method": "Plane-wave PAW DFT in our DFT code, at 0 K, without vibrations or spin–orbit coupling. The cell is a periodic bicrystal of 84 atoms, with two equivalent boundaries about 13 Å apart. r²SCAN relaxed its atoms (to 0.01 eV/Å, from a shaken start in place of the program's test for saddles) and its third vector, with the other two held at r²SCAN's bulk lattice. The boundary's energy is the bicrystal's excess over the perfect crystal, on the same k-points in the plane. The work of separation is the energy to part one boundary into two faces in 2 times its repeat, so it has no plastic work and no larger reconstruction. The faces are as the cut leaves them, and may keep part of the boundary. They may also be rough, or rebuild within that repeat as they relax. r²SCAN relaxed the faces on a coarser mesh, and their energy is on one as fine as the bicrystal's. Wherever its k-points in the plane aren't the bicrystal's, the work counts from a further single point of the bicrystal on them. The values in PBEsol and RPBE are single points on r²SCAN's structures, scaled evenly to each method's own bulk volume. The bicrystal's mesh has 80 k-points, a Gaussian smearing of 0.15 eV is extrapolated to none, and the smooth cutoff's middle is 450 eV in r²SCAN, 450 eV in PBEsol and 450 eV in RPBE. The search for lower electronic states was on for these energies.", "search": "Potentials only proposed the structures. 955 trials, many with annealing, varied the grains' slide and the boundary's number of atoms, in repeats of up to 2 coincidence cells, at the crystal's own composition. Most ran on the learned potential NEP89, and the learned potential PET-MAD ranked the best. The first two searches, which were independent, ended on the same energy. This form came instead from this boundary's lowest in a like crystal. r²SCAN relaxed 7 candidates, and this is the lowest that ended soundly, or the simplest within 0.003 J/m² plus 0.7% of it. The cut is the weaker in r²SCAN of the two weakest that the potential found in 696 trials, in the boundary's own repeat and a larger one. It tried flat and wavy cuts, and others from annealing which side each atom goes to, on a fitted count of broken bonds.", "lab_check": "Our energies of conducting compounds' boundaries have no lab check, as we found no usable measurement.", "our_tests": "These are of samples from all our crystals. Of 62 boundaries searched again, about three times as long and from other seeds, 4 fell by 3 to 5% in energy and no other by over 1%. In 30, grains 1.7 times as thick changed the energy by 1.3% on average (at most 6.5%), and the excess volume by 0.03 Å (10% of its mean). Relaxing 13 again, with no symmetry and the program's own tolerances and test for saddles, left 12 within 0.5%, while one grain of the other transformed. On six, VASP's r²SCAN was within 3% of our DFT code's in the work of separation, and in the energy within 4%, or 0.003 J/m² for a twin of 0.02.", "doubts": ["Its work of separation is an upper bound, as a larger repeat or a further search may find a weaker cut.", "Some of these results are doubtful; see the notes after them."], "geometry": {"relation": "The upper grain is the lower one turned by 180° about the boundary's normal.", "disorientation_deg": 69, "lower_grain's_directions": {"x": "[010]", "y": "[-503]"}, "r²SCAN_lattice_constants_A": [3.212, 3.212, 7.804], "in_series": ["symmetric tilt about [010], at 111° (the tilt angle, which is 0° on (001))"]}, "boundary_energy_J_m2": {"r²SCAN": 2.106, "PBEsol": 2.07, "RPBE": 1.864}, "work_of_separation_J_m2": {"r²SCAN": 3.12, "PBEsol": 3.43, "RPBE": 2.63}, "agreement": "The methods agree on the sign of the boundary's energy, and span 11% of r²SCAN's value. The methods agree on the sign of the work of separation, and span 26% of r²SCAN's value.", "r²SCAN_plain_faces": {"about": "r²SCAN relaxed the perfect crystal's slab, 14 Å thick or more and in its smallest repeat, at the flat cut on this plane that the potential found weakest. Where the grains' planes differ, it's the mean of their two slabs. They weren't rebuilt, and here lie well above the faces that the boundary's own cut leaves. The work to those faces is the work of that cleaving less the boundary's energy.", "work_of_cleaving_the_perfect_crystal_J_m2": 5.62, "work_of_separation_to_those_faces_J_m2": 3.52}, "r²SCAN_form": {"about": "A bond joins unlike atoms within 3.27 Å, so any between like atoms go uncounted. An atom is disturbed if its nearest shells, of twelve or more atoms, lie, as a root mean square, over a tenth of the shortest bond from their places in either grain. A hole's radius is the distance from its middle to the nearest nucleus. Counts are for one boundary.", "excess_volume_A3_per_A2": 0.25, "repeat_in_coincidence_cells": 1, "repeat's_area_A2": 45.6, "the_boundary's_plane_is": "no mirror or glide plane", "disturbed_atoms_per_nm2": 41.7, "net_bonds_missing_per_nm2": 17.5, "bonds_cut_in_separation_per_nm2": 16.5, "shortest_distances_A": {"bicrystal": {"Si–Si": 2.23, "Si–W": 2.45, "W–W": 2.99}, "bulk": {"Si–Si": 2.58, "Si–W": 2.61, "W–W": 3.21}}, "roomiest_hole's_radius_A": {"bicrystal": 2.14, "bulk": 1.74}}, "r²SCAN_sites": {"about": "The 12 most disturbed of the boundary's unlike sites, and then the bulk's.", "columns": ["element", "height_over_the_boundary_A", "in_each_repeat", "bonds", "shortest_bond_A", "mean_bond_A", "voronoi_volume_A3", "bader_charge_e"], "rows": [["Si", -0.77, 1, 4, 2.45, 2.59, 15.1, -0.15], ["Si", 0.32, 1, 4, 2.52, 2.71, 13.3, -0.12], ["W", 1.59, 1, 7, 2.51, 2.55, 15.0, 0.17], ["Si", 0.44, 1, 3, 2.48, 2.54, 13.4, -0.02], ["Si", -1.57, 1, 4, 2.56, 2.67, 13.8, -0.16], ["W", -2.14, 1, 10, 2.56, 2.7, 14.7, 0.27], ["Si", -0.91, 1, 5, 2.51, 2.57, 14.2, -0.13], ["W", -1.44, 1, 9, 2.48, 2.55, 13.2, 0.09], ["Si", -2.98, 1, 5, 2.5, 2.61, 13.1, -0.07], ["W", 0.81, 1, 9, 2.45, 2.6, 14.0, 0.13], ["W", -0.21, 1, 7, 2.59, 2.62, 15.8, 0.27], ["Si", 2.23, 1, 3, 2.5, 2.51, 12.6, 0.0], ["W", "bulk", null, 10, 2.61, 2.61, 13.4, 0.09], ["Si", "bulk", null, 5, 2.61, 2.61, 13.4, -0.05]]}, "r²SCAN_other_forms": [{"repeat_in_coincidence_cells": 1, "boundary_energy_J_m2": 2.218, "excess_volume_A3_per_A2": 0.33}, {"repeat_in_coincidence_cells": 2, "boundary_energy_J_m2": 2.307, "excess_volume_A3_per_A2": 0.3}], "r²SCAN_structure": {"about": "The relaxed bicrystal, in Cartesian Å. One boundary lies at z = 12.61, and the other at about 0.", "cell": [[3.212, 0.0, 0.0], [-1.606, 14.195, 0.0], [0.0, 0.0, 25.21]], "atoms": ["Si 2.41 0.50 0.32", "Si 2.41 6.49 0.36", "Si 0.80 8.70 0.44", "W -0.80 12.81 0.81", "Si 0.80 10.93 1.44", "W 2.41 2.73 1.59", "Si 0.80 0.87 2.22", "Si -0.80 8.92 2.23", "W 0.80 7.00 2.47", "Si 0.80 13.07 2.85", "Si 2.41 4.97 2.85", "W -0.80 11.09 3.47", "Si 0.80 3.04 3.57", "Si 0.80 9.11 4.13", "W 2.41 1.02 4.28", "Si 2.41 7.10 4.54", "Si -0.80 13.27 4.91", "W 0.80 5.17 5.09", "Si 0.80 11.27 5.53", "Si 2.41 3.20 5.65", "W -0.80 9.30 6.11", "Si 0.80 1.21 6.31", "Si 0.80 7.32 6.65", "W 0.80 13.42 6.97", "Si 2.41 5.34 7.12", "Si -0.80 11.46 7.60", "W 0.80 3.35 7.73", "Si 0.80 9.46 8.19", "Si 2.41 1.38 8.40", "W -0.80 7.50 8.69", "Si -0.80 13.60 9.02", "Si 0.80 5.52 9.21", "Si 2.41 3.61 9.63", "W 0.80 11.62 9.68", "Si -0.80 9.58 10.30", "W 0.80 1.58 10.46", "Si 0.80 7.63 10.84", "Si 0.80 13.87 11.03", "W 2.41 5.70 11.16", "Si -0.80 11.63 11.70", "Si 2.41 3.25 11.83", "W 0.80 9.70 12.39", "Si -0.80 13.70 12.92", "Si -0.80 7.71 12.96", "Si 0.80 5.49 13.04", "W 2.41 1.38 13.42", "Si 0.80 3.26 14.04", "W -0.80 11.46 14.20", "Si 0.80 13.32 14.82", "Si 2.41 5.27 14.83", "W 0.80 7.19 15.07", "Si 0.80 1.12 15.45", "Si -0.80 9.23 15.45", "W 2.41 3.10 16.07", "Si 0.80 11.15 16.18", "Si 0.80 5.08 16.73", "W -0.80 13.17 16.88", "Si -0.80 7.10 17.15", "Si 2.41 0.92 17.52", "W 0.80 9.02 17.70", "Si 0.80 2.92 18.14", "Si -0.80 10.99 18.25", "W 2.41 4.89 18.72", "Si 0.80 12.98 18.91", "Si 0.80 6.88 19.25", "W 0.80 0.77 19.57", "Si -0.80 8.86 19.73", "Si 2.41 2.74 20.20", "W 0.80 10.85 20.33", "Si 0.80 4.74 20.79", "Si -0.80 12.81 21.01", "W 2.41 6.70 21.30", "Si 2.41 0.59 21.63", "Si 0.80 8.67 21.81", "Si -0.80 10.58 22.23", "W 0.80 2.57 22.29", "Si 2.41 4.61 22.90", "W 0.80 12.61 23.07", "Si 0.80 6.57 23.44", "Si 0.80 0.32 23.64", "W -0.80 8.50 23.77", "Si 2.41 2.57 24.30", "Si -0.80 10.95 24.44", "W 0.80 4.49 25.00"]}, "notes_on_the_results": {"doubts": ["Few or none of the search's random starts led straight to this form, so a lower one may well exist."]}, "run_times": ["search for the boundary's low forms, on the learned potential NEP89 (in LAMMPS) and the learned potential PET-MAD, 2 runs: 931 to 1,005 s each on 16 vCPUs (AMD EPYC).", "r²SCAN relaxation of the bulk, in our DFT code (3 atoms): 136 s on 16 vCPUs (AMD EPYC).", "r²SCAN relaxation of one form of the boundary, with single points of it and of the perfect crystal, in our DFT code, 5 runs (78 to 84 atoms): 224 to 299 s each on 16 vCPUs (AMD EPYC).", "r²SCAN relaxation of one form of the boundary, with single points of it and of the perfect crystal, in our DFT code (162 atoms): 338 s on 32 vCPUs (AMD EPYC).", "r²SCAN relaxation of one form of the boundary, with single points of it and of the perfect crystal, in our DFT code (84 atoms): 17 s on one H100.", "r²SCAN single points of the bicrystal and the perfect crystal, in our DFT code, 2 runs (84 atoms): 49 to 64 s each on one H100.", "search for the weakest cut, on the learned potential PET-MAD, 2 runs (84 to 168 atoms): 59 to 163 s each on 16 vCPUs (Intel Xeon).", "r²SCAN relaxation and single point of the cleaved cell, in our DFT code, 5 runs (48 to 168 atoms): 24 to 63 s each on one H100.", "search for the weakest cut, by annealing on broken bonds and then on the learned potential PET-MAD, 2 runs (84 to 168 atoms): 181 to 261 s each on 16 vCPUs (AMD EPYC, Intel Xeon).", "r²SCAN single point of the bicrystal, on the k-points of its wider cleaved cell, in our DFT code (84 atoms): 42 s on one H100.", "PBEsol relaxation of the bulk, in our DFT code (3 atoms): 106 s on 16 vCPUs (AMD EPYC).", "PBEsol single points of the bicrystal and the perfect crystal, in our DFT code (84 atoms): 23 s on one H100.", "PBEsol single point of the cleaved cell, in our DFT code (168 atoms): 24 s on one H100.", "PBEsol single point of the bicrystal, on the k-points of its wider cleaved cell, in our DFT code (84 atoms): 25 s on one H100.", "RPBE relaxation of the bulk, in our DFT code (3 atoms): 105 s on 16 vCPUs (AMD EPYC).", "RPBE single points of the bicrystal and the perfect crystal, in our DFT code (84 atoms): 20 s on one H100.", "RPBE single point of the cleaved cell, in our DFT code (168 atoms): 27 s on one H100.", "RPBE single point of the bicrystal, on the k-points of its wider cleaved cell, in our DFT code (84 atoms): 29 s on one H100.", "r²SCAN single points of the bicrystal and the perfect crystal, in our DFT code (162 atoms): 616 s on 32 vCPUs (AMD EPYC).", "search for the perfect crystal's weakest flat cut, on the learned potential PET-MAD (48 atoms): 37 s on 8 vCPUs (Intel Xeon)."]}